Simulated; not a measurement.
{"series": "Diffusion of S along the (11-22)[1-100] symmetric tilt boundary of metals", "what_changes": "the host", "about": "These values are gathered from the members' own records, and the series may have further members that aren't given here. A pair of members is compared in the methods that have both. The methods disagree on it if two put it in opposite orders, each by more than any stated margin, and it's otherwise too close to tell if one is within that margin. Signs are counted likewise. A percentage is null where the mean size is within the margin. Agreement between methods doesn't show that they're right.", "quantities": [{"quantity": "activation energy in the easiest direction, in eV", "methods_and_checks": [{"for": ["Co (hcp)"], "about": "Each activation energy counts from the lowest state in its own cell, so a boundary that binds the mover can have a higher one than the crystal and still carry more. H, B, C, N and O were made to travel only as interstitials. This sort missed its lab check, of activation energies in metals. Differences between guests in one metal were off by 0.41 eV, or 148% of their measured size. Differences between metals' self-diffusion were off by 0.50 eV, or 54% of their measured size. Most guests' measurements are of the triple product, which includes segregation, and were compared with the route's top over the guest in the perfect crystal. The median of three of our higher-energy boundaries stood for a polycrystal. Each was taken in its easiest direction, though a real polycrystal needs the harder ones too."}, {"for": ["Ru (hcp)"], "about": "r²SCAN forms and saddles in the DFT code, from a learned potential's search, with the other methods as single points on those structures, scaled to their own lattices. They're at 0 K, with one defect in a small periodic cell. Each activation energy counts from the lowest state in its own cell, so a boundary that binds the mover can have a higher one than the crystal and still carry more. H, B, C, N and O were made to travel only as interstitials. This sort missed its lab check, of activation energies in metals. Differences between guests in one metal were off by 0.41 eV, or 148% of their measured size. Differences between metals' self-diffusion were off by 0.50 eV, or 54% of their measured size. Most guests' measurements are of the triple product, which includes segregation, and were compared with the route's top over the guest in the perfect crystal. The median of three of our higher-energy boundaries stood for a polycrystal. Each was taken in its easiest direction, though a real polycrystal needs the harder ones too."}], "members": [{"member": "Co (hcp)"}, {"member": "Ru (hcp)", "r²SCAN": 2.12, "PBEsol": 2.27, "RPBE": 1.96}]}, {"quantity": "segregation energy of the lowest state, in eV (negative where it's bound)", "methods_and_checks": [{"for": ["Co (hcp)"], "about": "Each activation energy counts from the lowest state in its own cell, so a boundary that binds the mover can have a higher one than the crystal and still carry more. H, B, C, N and O were made to travel only as interstitials. This sort missed its lab check, of activation energies in metals. Differences between guests in one metal were off by 0.41 eV, or 148% of their measured size. Differences between metals' self-diffusion were off by 0.50 eV, or 54% of their measured size. Most guests' measurements are of the triple product, which includes segregation, and were compared with the route's top over the guest in the perfect crystal. The median of three of our higher-energy boundaries stood for a polycrystal. Each was taken in its easiest direction, though a real polycrystal needs the harder ones too."}, {"for": ["Ru (hcp)"], "about": "r²SCAN forms and saddles in the DFT code, from a learned potential's search, with the other methods as single points on those structures, scaled to their own lattices. They're at 0 K, with one defect in a small periodic cell. Each activation energy counts from the lowest state in its own cell, so a boundary that binds the mover can have a higher one than the crystal and still carry more. H, B, C, N and O were made to travel only as interstitials. This sort missed its lab check, of activation energies in metals. Differences between guests in one metal were off by 0.41 eV, or 148% of their measured size. Differences between metals' self-diffusion were off by 0.50 eV, or 54% of their measured size. Most guests' measurements are of the triple product, which includes segregation, and were compared with the route's top over the guest in the perfect crystal. The median of three of our higher-energy boundaries stood for a polycrystal. Each was taken in its easiest direction, though a real polycrystal needs the harder ones too."}], "members": [{"member": "Co (hcp)"}, {"member": "Ru (hcp)", "r²SCAN": -0.88, "PBEsol": -0.87, "RPBE": -0.82}]}, {"quantity": "activation energy in the easiest direction less the perfect crystal's, in eV", "methods_and_checks": [{"for": ["Co (hcp)"], "about": "Each activation energy counts from the lowest state in its own cell, so a boundary that binds the mover can have a higher one than the crystal and still carry more. H, B, C, N and O were made to travel only as interstitials. This sort missed its lab check, of activation energies in metals. Differences between guests in one metal were off by 0.41 eV, or 148% of their measured size. Differences between metals' self-diffusion were off by 0.50 eV, or 54% of their measured size. Most guests' measurements are of the triple product, which includes segregation, and were compared with the route's top over the guest in the perfect crystal. The median of three of our higher-energy boundaries stood for a polycrystal. Each was taken in its easiest direction, though a real polycrystal needs the harder ones too."}, {"for": ["Ru (hcp)"], "about": "r²SCAN forms and saddles in the DFT code, from a learned potential's search, with the other methods as single points on those structures, scaled to their own lattices. They're at 0 K, with one defect in a small periodic cell. Each activation energy counts from the lowest state in its own cell, so a boundary that binds the mover can have a higher one than the crystal and still carry more. H, B, C, N and O were made to travel only as interstitials. This sort missed its lab check, of activation energies in metals. Differences between guests in one metal were off by 0.41 eV, or 148% of their measured size. Differences between metals' self-diffusion were off by 0.50 eV, or 54% of their measured size. Most guests' measurements are of the triple product, which includes segregation, and were compared with the route's top over the guest in the perfect crystal. The median of three of our higher-energy boundaries stood for a polycrystal. Each was taken in its easiest direction, though a real polycrystal needs the harder ones too."}], "members": [{"member": "Co (hcp)"}, {"member": "Ru (hcp)", "r²SCAN": -0.88, "PBEsol": -0.96, "RPBE": -0.81}]}, {"quantity": "activation energy of that mover's dilute flux in the easiest direction less the perfect crystal's, in eV (with the segregation energy counted)", "methods_and_checks": [{"for": ["Co (hcp)"], "about": "Each activation energy counts from the lowest state in its own cell, so a boundary that binds the mover can have a higher one than the crystal and still carry more. H, B, C, N and O were made to travel only as interstitials. This sort missed its lab check, of activation energies in metals. Differences between guests in one metal were off by 0.41 eV, or 148% of their measured size. Differences between metals' self-diffusion were off by 0.50 eV, or 54% of their measured size. Most guests' measurements are of the triple product, which includes segregation, and were compared with the route's top over the guest in the perfect crystal. The median of three of our higher-energy boundaries stood for a polycrystal. Each was taken in its easiest direction, though a real polycrystal needs the harder ones too."}, {"for": ["Ru (hcp)"], "about": "r²SCAN forms and saddles in the DFT code, from a learned potential's search, with the other methods as single points on those structures, scaled to their own lattices. They're at 0 K, with one defect in a small periodic cell. Each activation energy counts from the lowest state in its own cell, so a boundary that binds the mover can have a higher one than the crystal and still carry more. H, B, C, N and O were made to travel only as interstitials. This sort missed its lab check, of activation energies in metals. Differences between guests in one metal were off by 0.41 eV, or 148% of their measured size. Differences between metals' self-diffusion were off by 0.50 eV, or 54% of their measured size. Most guests' measurements are of the triple product, which includes segregation, and were compared with the route's top over the guest in the perfect crystal. The median of three of our higher-energy boundaries stood for a polycrystal. Each was taken in its easiest direction, though a real polycrystal needs the harder ones too."}], "members": [{"member": "Co (hcp)"}, {"member": "Ru (hcp)", "r²SCAN": -1.76, "PBEsol": -1.84, "RPBE": -1.62}]}]}